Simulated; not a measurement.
{"series": "The size of W on a site of Si in crystals with a gap, at the charge -1", "what_changes": "the host", "about": "These values are gathered from the members' own records, and the series may have further members that aren't given here. A pair of members is compared in the methods that have both. The methods disagree on it if two put it in opposite orders, each by more than any stated margin, and it's otherwise too close to tell if one is within that margin. Signs are counted likewise. A percentage is null where the mean size is within the margin. Agreement between methods doesn't show that they're right.", "quantities": [{"quantity": "the relaxation volume with the Fermi level tied to the valence band's edge, in Å³", "methods_and_checks": ["Plane-wave PAW DFT, from supercells' stresses, with each method on its own lattice. Against measurements, and as a share of their mean size, HSE06 missed the volumes of 12 dopants in Si, Ge, GaAs and diamond by 20% on average, the pressure shifts of 16 levels in Si, Ge, GaAs and InP by 19%, and the traceless dipoles of 6 defects in Si and diamond by 26%, with every clear sign right. Most of those levels' shifts are largely the band's own. No other host was checked, and so no oxide or nitride."], "members": [{"member": "SiGe ordered as zinc blende", "note": "The search met a lower arrangement of the same atoms, as another defect or with the host rebuilt, so this one is only metastable.", "HSE06": 6.7, "DD-r²SCAN": 6.6, "r²SCAN": 6.2}, {"member": "silicon", "HSE06": 4.9, "DD-r²SCAN": 4.7, "r²SCAN": 4.3}], "agreement": {"margin": 0.7, "all methods": {"on_each_member's_sign": {"agree": 2, "disagree": 0}, "on_each_pair's_order": {"agree": 1, "disagree": 0}}, "DD-r²SCAN against HSE06": {"on_each_member's_sign": {"agree": 2, "disagree": 0}, "on_each_pair's_order": {"agree": 1, "disagree": 0}, "mean_difference": -0.15, "mean_absolute_difference_as_percent_of_the_mean_size": 2.6, "mean_absolute_difference_in_changes_between_members_as_percent_of_their_mean_size": 5.6}, "r²SCAN against HSE06": {"on_each_member's_sign": {"agree": 2, "disagree": 0}, "on_each_pair's_order": {"agree": 1, "disagree": 0}, "mean_difference": -0.55, "mean_absolute_difference_as_percent_of_the_mean_size": 9.5, "mean_absolute_difference_in_changes_between_members_as_percent_of_their_mean_size": 5.6}}}]}